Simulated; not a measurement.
{"material": "P2₁/m HfSe₃(001) on P4/nmm ThOSe(001)", "family": "junctions of semiconductors and insulators", "design": {"substrate": "ThOSe", "film": "HfSe3", "fit": 1}, "method": "One abrupt interface between two stoichiometric slabs in vacuum, at 0 K, with the film strained to the substrate. Indices are on the axes of each space group's standard setting. Each crystal was relaxed beforehand in r²SCAN+rVV10 in VASP. The learned potential PET-MAD ranked its faces and endings, and with D3 chose the arrangement, and but for magnetic metals and some other magnets set the film's thinning and inner displacements and each slab's far face, which DFT holds as they are. r²SCAN+rVV10 in our DFT code (PAW, 480 eV, dipole correction) relaxed up to 6 Å on each side of the interface, and the same atoms of each slab alone, for up to three pairs of endings. The values are those of the pair with the highest work of separation less the cost of its two cuts, which is the potential's less what the bare slabs gain in DFT. Band edges are those of the unstrained bulk crystals in HSE06, plus any spin–orbit shift from r²SCAN in VASP, lined up by the atoms' potentials in each slab's middle, and followed to the interface along any field there.", "check_against_measurements": {"summary": "The valence offsets were compared with published measurements on 103 pairs, whatever face was measured, and the conduction offsets on 40, many of them derived from measured gaps. They were 0.91 and 0.93 eV off (root mean square). Half of the valence offsets were within 0.38 eV, but 19 missed by over 1 eV, and the worst by 3.9 eV. Sorted afterwards, those with a face that is said to be made neutral by a partly filled plane, or with a warning of a field, did no better than predicting no change, and those with a gap of over 6 eV were about 1.2 eV off. The work and the dipole are unchecked. About a fifth of the library was added after this comparison: most of its magnets, ordered alloys and semimetals, every crystal of over 24 atoms, and those with Pr, Nd or a noble gas.", "properties": {"valence offset": {"bar": "missed, with a mean error in a change of 0.92 eV, against a bar of 0.35 and 1.76 for predicting no change", "least_change_taken_as_resolved": "0.95 eV"}, "conduction offset": {"bar": "missed, with a mean error in a change of 0.70 eV, against a bar of 0.35 and 1.42 for predicting no change", "least_change_taken_as_resolved": "0.95 eV"}}}, "warnings": ["Nothing tests how far the two crystals would react in time, or whether this interface could be grown. Other faces, endings or oxygen contents can give very different values."], "substrate": {"formula": "ThOSe", "space_group": "P4/nmm", "lattice_lengths_A": [4.03, 4.03, 7.042], "face": "(001)", "cells_in_the_ending": 1, "outer_planes_before_relaxing": "Se, Th at 1.2 Å, O₂ at 2.5 Å", "on_the_relaxed_bare_face": "each element's outermost atom lies at a depth of 0.0 Å for Se, 1.3 Å for Th and 2.6 Å for O", "hse06_gap_eV": 1.31, "r2scan_rvv10_gap_without_spin_orbit_coupling_eV": 1.17, "spin_orbit_coupling_included": true, "bare_ionisation_energy_eV": 6.3, "bare_electron_affinity_eV": 4.99}, "film": {"formula": "HfSe3", "space_group": "P2_1/m", "lattice_lengths_A": [5.377, 3.723, 9.495], "face": "(001)", "cells_in_the_ending": 1, "outer_planes_before_relaxing": "Se₂, Hf at 1.6 Å, Se at 2.6 Å", "on_the_relaxed_bare_face": "each element's outermost atom lies at a depth of 0.0 Å for Se and 1.6 Å for Hf", "note": "The lattice lengths are the unstrained crystal's, and the bare levels the strained film's.", "hse06_gap_eV": 0.83, "r2scan_rvv10_gap_without_spin_orbit_coupling_eV": 0.45, "spin_orbit_coupling_included": true, "bare_ionisation_energy_eV": 5.52, "bare_electron_affinity_eV": 4.69}, "fit": "5 cells of HfSe₃(001) on 6 of ThOSe(001), with [120] along [120], in 97.4 Å² and 264 atoms; the film is strained by +0.6% and −3.2% in the plane and +1.5% along its normal", "values": {"valence_offset_eV": 0.58, "conduction_offset_eV": 0.1, "work_of_separation_J_per_m2": 0.27, "shortest_distance_across_A": 3.48, "interface_dipole_eV": -0.2, "alignment": "between types I and II, as the two conduction edges are nearly level"}, "standard_errors": {}, "definitions": {"valence_offset_eV": "The film's valence edge less the substrate's.", "conduction_offset_eV": "The film's conduction edge less the substrate's.", "work_of_separation_J_per_m2": "The energy to part the interface into two relaxed slabs, with the film still strained.", "shortest_distance_across_A": "The shortest distance between an atom of the substrate and one of the film.", "interface_dipole_eV": "How far joining raises the film's levels against the substrate's, from where a common vacuum level puts them."}, "search": ["the learned potential PET-MAD, with D3's dispersion, relaxed 32 placings, and has a work of separation of 0.28 J/m² for this one", "ThOSe ends, before relaxing and in one cell of its face, in Se, Th at 1.2 Å, O₂ at 2.5 Å", "HfSe₃ ends, before relaxing and in one cell of its face, in Se₂, Hf at 1.6 Å, Se at 2.6 Å"], "other_endings": [], "bonding": "shortest distance across 3.48 Å (Se–Se, the film's atom first); contacts within 1.17 times their covalent radii and 0.7 Å of both atoms' shortest: none", "structure": {"cell_A": [[4.03, 8.06, 0.0], [-8.06, 8.06, 0.0], [0.0, 0.0, 69.12]], "symbols": "Se Th O O Th Se Se Th O O Th Se Se Th O O Th Se Se Th O O Th Se Se Th O O Th Se Se Th O O Th Se Se Th O O Th Se Se Th O O Th Se Se Th O O Th Se Se Th O O Th Se Se Th O O Th Se Se Th O O Th Se Se Th O O Th Se Se Th O O Th Se Se Th O O Th Se Se Th O O Th Se Se Th O O Th Se Se Th O O Th Se Se Th O O Th Se Se Th O O Th Se Se Th O O Th Se Se Th O O Th Se Se Th O O Th Se Se Th O O Th Se Se Se Hf Se Se Hf Se Se Se Se Hf Se Se Hf Se Se Se Se Hf Se Se Hf Se Se Se Se Hf Se Se Hf Se Se Se Se Hf Se Se Hf Se Se Se Se Hf Se Se Hf Se Se Se Se Hf Se Se Hf Se Se Se Se Hf Se Se Hf Se Se Se Se Hf Se Se Hf Se Se Se Se Hf Se Se Hf Se Se Se Se Hf Se Se Hf Se Se Se Se Hf Se Se Hf Se Se Se Se Hf Se Se Hf Se Se Se Se Hf Se Se Hf Se Se Se Se Hf Se Se Hf Se Se", "substrate_atoms": 144, "positions_from_the_learned_potential_A": [[-2.02, 4.03, 7.11], [-4.03, 6.04, 8.4], [-4.03, 4.03, 9.69], [-2.01, 6.05, 9.69], [-2.02, 4.03, 11.01], [-4.03, 6.05, 12.22], [-2.02, 4.03, 14.16], [-4.03, 6.05, 15.39], [-4.03, 4.03, 16.71], [-2.02, 6.05, 16.71], [-2.02, 4.03, 18.04], [-4.03, 6.05, 19.26], [-2.02, 4.03, 21.2], [-4.03, 6.05, 22.43], [-4.03, 4.03, 23.75], [-2.02, 6.05, 23.75], [-2.02, 4.03, 25.08], [-4.03, 6.05, 26.3], [-2.02, 4.03, 28.25], [-4.03, 6.04, 29.46], [-4.03, 4.03, 30.77], [-2.01, 6.04, 30.78], [-2.01, 4.03, 32.07], [-4.03, 6.04, 33.35], [-2.02, 8.06, 7.11], [-4.03, 10.07, 8.4], [-4.03, 8.06, 9.69], [-2.01, 10.08, 9.69], [-2.02, 8.06, 11.01], [-4.03, 10.08, 12.22], [-2.02, 8.06, 14.16], [-4.03, 10.08, 15.39], [-4.03, 8.06, 16.71], [-2.02, 10.08, 16.71], [-2.02, 8.06, 18.04], [-4.03, 10.08, 19.26], [-2.02, 8.06, 21.2], [-4.03, 10.08, 22.43], [-4.03, 8.06, 23.75], [-2.02, 10.08, 23.75], [-2.02, 8.06, 25.08], [-4.03, 10.08, 26.3], [-2.02, 8.06, 28.25], [-4.03, 10.07, 29.46], [-4.03, 8.06, 30.77], [-2.02, 10.07, 30.78], [-2.02, 8.06, 32.09], [-4.04, 10.07, 33.34], [-2.02, 12.09, 7.11], [-4.03, 14.1, 8.4], [-4.03, 12.09, 9.69], [-6.04, 6.05, 9.69], [-2.02, 12.09, 11.01], [-4.03, 14.11, 12.22], [-2.02, 12.09, 14.16], [-4.03, 14.11, 15.39], [-4.03, 12.09, 16.71], [-2.02, 14.11, 16.71], [-2.02, 12.09, 18.04], [-4.03, 14.11, 19.26], [-2.02, 12.09, 21.2], [-4.03, 14.11, 22.43], [-4.03, 12.09, 23.75], [-2.02, 14.11, 23.75], [-2.02, 12.09, 25.08], [-4.03, 14.11, 26.3], [-2.02, 12.09, 28.25], [-4.03, 14.1, 29.46], [-4.02, 12.1, 30.79], [-6.04, 6.04, 30.78], [-2.01, 12.09, 32.08], [-4.02, 14.13, 33.37], [-6.05, 8.06, 7.11], [-0.0, 2.01, 8.4], [-8.06, 8.06, 9.69], [-6.04, 10.08, 9.69], [-6.05, 8.06, 11.01], [-0.0, 2.02, 12.22], [-6.05, 8.06, 14.16], [-0.0, 2.02, 15.39], [0.0, 0.0, 16.71], [-6.05, 10.08, 16.71], [-6.05, 8.06, 18.04], [-0.0, 2.02, 19.26], [-6.05, 8.06, 21.2], [-0.0, 2.02, 22.43], [0.0, 0.0, 23.75], [-6.05, 10.08, 23.75], [-6.05, 8.06, 25.08], [-0.0, 2.02, 26.3], [-6.05, 8.06, 28.25], [-0.0, 2.01, 29.46], [-4.03, 16.11, 30.77], [-6.04, 10.08, 30.77], [-6.05, 8.06, 32.07], [-0.01, 2.02, 33.29], [2.01, 4.03, 7.11], [-0.0, 6.04, 8.4], [0.0, 4.03, 9.69], [2.02, 6.05, 9.69], [2.02, 4.03, 11.01], [0.0, 6.05, 12.22], [2.02, 4.03, 14.16], [0.0, 6.05, 15.39], [-0.0, 4.03, 16.71], [2.02, 6.05, 16.71], [2.02, 4.03, 18.04], [0.0, 6.05, 19.26], [2.02, 4.03, 21.2], [0.0, 6.05, 22.43], [-0.0, 4.03, 23.75], [2.02, 6.05, 23.75], [2.02, 4.03, 25.08], [0.0, 6.05, 26.3], [2.02, 4.03, 28.25], [0.0, 6.05, 29.46], [0.0, 4.04, 30.77], [2.02, 6.04, 30.78], [2.02, 4.04, 32.08], [-0.0, 6.02, 33.37], [2.01, 8.06, 7.11], [-0.0, 10.07, 8.4], [0.0, 8.06, 9.69], [-2.01, 2.02, 9.69], [2.02, 8.06, 11.01], [0.0, 10.08, 12.22], [2.02, 8.06, 14.16], [0.0, 10.08, 15.39], [-0.0, 8.06, 16.71], [-2.02, 2.02, 16.71], [2.02, 8.06, 18.04], [0.0, 10.08, 19.26], [2.02, 8.06, 21.2], [0.0, 10.08, 22.43], [-0.0, 8.06, 23.75], [-2.02, 2.02, 23.75], [2.02, 8.06, 25.08], [0.0, 10.08, 26.3], [2.02, 8.06, 28.25], [-0.0, 10.07, 29.46], [0.0, 8.05, 30.78], [2.01, 10.07, 30.77], [2.01, 8.06, 32.08], [-0.01, 10.08, 33.34], [-5.88, 9.98, 62.01], [-4.5, 7.27, 62.0], [-1.56, 13.46, 60.36], [-6.8, 7.82, 59.4], [-3.98, 6.21, 58.37], [-5.19, 8.63, 57.4], [-6.29, 6.73, 55.77], [-7.29, 8.88, 55.74], [-4.03, 6.25, 52.46], [-5.03, 8.4, 52.44], [-6.14, 6.5, 50.81], [-7.35, 8.92, 49.84], [-4.53, 7.31, 48.81], [-5.74, 9.73, 47.85], [-6.85, 7.84, 46.22], [-1.4, 13.22, 46.18], [-4.58, 7.36, 42.91], [-5.58, 9.5, 42.88], [-6.69, 7.61, 41.25], [-1.44, 13.25, 40.27], [-5.07, 8.41, 39.26], [-3.88, 6.01, 38.26], [-7.34, 8.99, 36.66], [-6.04, 6.31, 36.69], [-0.24, 6.76, 62.01], [1.15, 4.05, 62.0], [0.05, 2.18, 60.36], [-1.16, 4.6, 59.4], [-6.39, 11.04, 58.37], [0.45, 5.4, 57.4], [-0.65, 3.51, 55.77], [-1.65, 5.66, 55.74], [-6.45, 11.08, 52.46], [0.61, 5.17, 52.44], [-0.5, 3.28, 50.81], [-1.71, 5.7, 49.84], [1.12, 4.09, 48.81], [-0.1, 6.51, 47.85], [-1.2, 4.62, 46.22], [0.22, 1.93, 46.18], [1.06, 4.13, 42.91], [0.06, 6.28, 42.88], [-1.05, 4.39, 41.25], [0.16, 1.97, 40.31], [0.57, 5.2, 39.25], [-6.3, 10.84, 38.32], [-1.73, 5.69, 36.68], [-0.39, 3.02, 36.7], [-2.65, 11.6, 62.01], [-1.27, 8.89, 62.0], [-2.37, 7.01, 60.36], [-3.57, 9.43, 59.4], [-0.75, 7.82, 58.37], [-1.96, 10.24, 57.4], [-3.07, 8.35, 55.77], [-4.07, 10.5, 55.74], [-0.8, 7.86, 52.46], [-1.81, 10.01, 52.44], [-2.91, 8.12, 50.81], [-4.13, 10.54, 49.84], [-1.3, 8.93, 48.81], [-2.52, 11.35, 47.85], [-3.62, 9.45, 46.22], [-2.2, 6.77, 46.18], [-1.36, 8.97, 42.91], [-2.36, 11.12, 42.88], [-3.47, 9.22, 41.25], [-2.27, 6.81, 40.27], [-1.85, 10.03, 39.26], [-0.64, 7.6, 38.28], [-4.12, 10.53, 36.8], [-2.72, 7.83, 36.52], [2.99, 8.37, 62.01], [-3.69, 13.72, 62.0], [-4.78, 11.85, 60.36], [2.07, 6.21, 59.4], [-3.17, 12.66, 58.37], [-4.38, 15.08, 57.4], [-5.49, 13.18, 55.77], [1.58, 7.27, 55.74], [-3.22, 12.7, 52.46], [-4.22, 14.84, 52.44], [-5.33, 12.95, 50.81], [1.52, 7.31, 49.84], [-3.72, 13.76, 48.81], [3.13, 8.12, 47.85], [2.02, 6.23, 46.22], [-4.62, 11.6, 46.18], [-3.78, 13.8, 42.91], [3.28, 7.89, 42.88], [2.17, 6.0, 41.25], [-4.67, 11.65, 40.3], [-4.28, 14.86, 39.25], [-3.07, 12.47, 38.29], [1.49, 7.44, 36.54], [-5.21, 12.61, 36.56], [-3.46, 5.15, 62.01], [-2.08, 2.44, 62.0], [0.86, 8.62, 60.36], [-0.35, 11.04, 59.4], [2.47, 9.43, 58.37], [-2.77, 3.79, 57.4], [0.16, 9.96, 55.77], [-0.84, 12.11, 55.74], [2.42, 9.47, 52.46], [-2.61, 3.56, 52.44], [0.31, 9.73, 50.81], [-0.9, 12.15, 49.84], [-2.11, 2.48, 48.81], [-3.32, 4.9, 47.85], [-0.4, 11.07, 46.22], [1.02, 8.38, 46.18], [-2.16, 2.52, 42.91], [-3.17, 4.67, 42.88], [-0.24, 10.84, 41.25], [0.96, 8.41, 40.29], [-2.67, 3.59, 39.26], [2.59, 9.21, 38.32], [-1.0, 12.23, 36.54], [0.43, 9.54, 36.79]], "relaxed_positions_A": [[-2.02, 4.03, 7.11], [-4.03, 6.04, 8.4], [-4.03, 4.03, 9.69], [-2.01, 6.05, 9.69], [-2.02, 4.03, 11.01], [-4.03, 6.05, 12.22], [-2.02, 4.03, 14.16], [-4.03, 6.05, 15.39], [-4.03, 4.03, 16.71], [-2.02, 6.05, 16.71], [-2.02, 4.03, 18.04], [-4.03, 6.05, 19.26], [-2.02, 4.03, 21.2], [-4.03, 6.05, 22.43], [-4.03, 4.03, 23.75], [-2.02, 6.05, 23.75], [-2.02, 4.03, 25.08], [-4.03, 6.05, 26.3], [-2.02, 4.03, 28.25], [-4.03, 6.05, 29.46], [-4.03, 4.03, 30.77], [-2.01, 6.05, 30.78], [-2.02, 4.04, 32.09], [-4.02, 6.04, 33.39], [-2.02, 8.06, 7.11], [-4.03, 10.07, 8.4], [-4.03, 8.06, 9.69], [-2.01, 10.08, 9.69], [-2.02, 8.06, 11.01], [-4.03, 10.08, 12.22], [-2.02, 8.06, 14.16], [-4.03, 10.08, 15.39], [-4.03, 8.06, 16.71], [-2.02, 10.08, 16.71], [-2.02, 8.06, 18.04], [-4.03, 10.08, 19.26], [-2.02, 8.06, 21.2], [-4.03, 10.08, 22.43], [-4.03, 8.06, 23.75], [-2.02, 10.08, 23.75], [-2.02, 8.06, 25.08], [-4.03, 10.08, 26.3], [-2.02, 8.06, 28.25], [-4.03, 10.08, 29.46], [-4.03, 8.06, 30.77], [-2.02, 10.07, 30.78], [-2.02, 8.06, 32.1], [-4.04, 10.07, 33.37], [-2.02, 12.09, 7.11], [-4.03, 14.1, 8.4], [-4.03, 12.09, 9.69], [-6.04, 6.05, 9.69], [-2.02, 12.09, 11.01], [-4.03, 14.11, 12.22], [-2.02, 12.09, 14.16], [-4.03, 14.11, 15.39], [-4.03, 12.09, 16.71], [-2.02, 14.11, 16.71], [-2.02, 12.09, 18.04], [-4.03, 14.11, 19.26], [-2.02, 12.09, 21.2], [-4.03, 14.11, 22.43], [-4.03, 12.09, 23.75], [-2.02, 14.11, 23.75], [-2.02, 12.09, 25.08], [-4.03, 14.11, 26.3], [-2.02, 12.09, 28.25], [-4.03, 14.11, 29.46], [-4.03, 12.1, 30.78], [-6.04, 6.04, 30.78], [-2.01, 12.09, 32.09], [-4.02, 14.12, 33.4], [-6.05, 8.06, 7.11], [-0.0, 2.01, 8.4], [-8.06, 8.06, 9.69], [-6.04, 10.08, 9.69], [-6.05, 8.06, 11.01], [0.0, 2.02, 12.22], [-6.05, 8.06, 14.16], [0.0, 2.02, 15.39], [0.0, 0.0, 16.71], [-6.05, 10.08, 16.71], [-6.05, 8.06, 18.04], [0.0, 2.02, 19.26], [-6.05, 8.06, 21.2], [0.0, 2.02, 22.43], [0.0, 0.0, 23.75], [-6.05, 10.08, 23.75], [-6.05, 8.06, 25.08], [0.0, 2.02, 26.3], [-6.05, 8.06, 28.25], [-0.0, 2.02, 29.46], [-4.03, 16.11, 30.77], [-6.04, 10.08, 30.77], [-6.05, 8.06, 32.09], [-0.01, 2.02, 33.34], [2.01, 4.03, 7.11], [-0.0, 6.04, 8.4], [0.0, 4.03, 9.69], [2.02, 6.05, 9.69], [2.02, 4.03, 11.01], [0.0, 6.05, 12.22], [2.02, 4.03, 14.16], [0.0, 6.05, 15.39], [0.0, 4.03, 16.71], [2.02, 6.05, 16.71], [2.02, 4.03, 18.04], [0.0, 6.05, 19.26], [2.02, 4.03, 21.2], [0.0, 6.05, 22.43], [0.0, 4.03, 23.75], [2.02, 6.05, 23.75], [2.02, 4.03, 25.08], [0.0, 6.05, 26.3], [2.02, 4.03, 28.25], [-0.0, 6.05, 29.46], [0.0, 4.04, 30.77], [2.02, 6.04, 30.78], [2.02, 4.04, 32.09], [-0.0, 6.04, 33.4], [2.01, 8.06, 7.11], [-0.0, 10.07, 8.4], [0.0, 8.06, 9.69], [-2.01, 2.02, 9.69], [2.02, 8.06, 11.01], [0.0, 10.08, 12.22], [2.02, 8.06, 14.16], [0.0, 10.08, 15.39], [0.0, 8.06, 16.71], [-2.02, 2.02, 16.71], [2.02, 8.06, 18.04], [0.0, 10.08, 19.26], [2.02, 8.06, 21.2], [0.0, 10.08, 22.43], [0.0, 8.06, 23.75], [-2.02, 2.02, 23.75], [2.02, 8.06, 25.08], [0.0, 10.08, 26.3], [2.02, 8.06, 28.25], [-0.0, 10.07, 29.46], [0.0, 8.05, 30.78], [2.01, 10.07, 30.77], [2.01, 8.06, 32.09], [-0.0, 10.07, 33.37], [-5.88, 9.98, 62.04], [-4.5, 7.27, 62.03], [-1.56, 13.46, 60.4], [-6.8, 7.82, 59.43], [-3.98, 6.21, 58.4], [-5.19, 8.63, 57.44], [-6.29, 6.73, 55.81], [-7.29, 8.88, 55.77], [-4.03, 6.25, 52.5], [-5.03, 8.4, 52.47], [-6.14, 6.5, 50.84], [-7.35, 8.92, 49.87], [-4.53, 7.31, 48.84], [-5.74, 9.73, 47.88], [-6.85, 7.84, 46.25], [-1.4, 13.21, 46.22], [-4.58, 7.35, 42.94], [-5.58, 9.5, 42.92], [-6.69, 7.61, 41.28], [-1.44, 13.25, 40.32], [-5.08, 8.41, 39.29], [-3.88, 6.0, 38.31], [-7.36, 8.99, 36.7], [-6.03, 6.29, 36.71], [-0.24, 6.76, 62.04], [1.15, 4.05, 62.03], [0.05, 2.18, 60.4], [-1.16, 4.6, 59.43], [-6.39, 11.04, 58.4], [0.45, 5.4, 57.44], [-0.65, 3.51, 55.81], [-1.65, 5.66, 55.77], [-6.45, 11.08, 52.5], [0.61, 5.17, 52.47], [-0.5, 3.28, 50.84], [-1.71, 5.7, 49.87], [1.11, 4.09, 48.84], [-0.1, 6.51, 47.88], [-1.2, 4.62, 46.25], [0.22, 1.93, 46.22], [1.06, 4.13, 42.94], [0.06, 6.28, 42.92], [-1.05, 4.39, 41.28], [0.16, 1.97, 40.35], [0.57, 5.2, 39.29], [-6.29, 10.84, 38.36], [-1.73, 5.71, 36.71], [-0.38, 3.02, 36.73], [-2.66, 11.6, 62.04], [-1.27, 8.89, 62.03], [-2.37, 7.01, 60.4], [-3.57, 9.43, 59.43], [-0.75, 7.82, 58.4], [-1.96, 10.24, 57.44], [-3.07, 8.34, 55.81], [-4.07, 10.5, 55.77], [-0.8, 7.86, 52.5], [-1.81, 10.01, 52.47], [-2.91, 8.11, 50.84], [-4.13, 10.53, 49.87], [-1.3, 8.92, 48.84], [-2.52, 11.35, 47.88], [-3.62, 9.45, 46.25], [-2.2, 6.77, 46.22], [-1.36, 8.97, 42.94], [-2.36, 11.11, 42.92], [-3.47, 9.22, 41.28], [-2.27, 6.81, 40.31], [-1.86, 10.03, 39.29], [-0.64, 7.6, 38.32], [-4.13, 10.55, 36.81], [-2.75, 7.84, 36.6], [2.99, 8.37, 62.04], [-3.69, 13.72, 62.03], [-4.78, 11.85, 60.4], [2.07, 6.21, 59.43], [-3.17, 12.65, 58.4], [-4.38, 15.07, 57.44], [-5.49, 13.18, 55.81], [1.58, 7.27, 55.77], [-3.22, 12.7, 52.5], [-4.22, 14.84, 52.47], [-5.33, 12.95, 50.84], [1.52, 7.31, 49.87], [-3.72, 13.76, 48.84], [3.12, 8.12, 47.88], [2.02, 6.23, 46.25], [-4.62, 11.6, 46.22], [-3.78, 13.8, 42.94], [3.28, 7.89, 42.92], [2.17, 6.0, 41.28], [-4.67, 11.65, 40.34], [-4.28, 14.86, 39.29], [-3.07, 12.46, 38.33], [1.5, 7.41, 36.61], [-5.21, 12.64, 36.63], [-3.46, 5.15, 62.04], [-2.08, 2.44, 62.03], [0.86, 8.62, 60.4], [-0.35, 11.04, 59.43], [2.47, 9.43, 58.4], [-2.77, 3.79, 57.44], [0.15, 9.96, 55.81], [-0.84, 12.11, 55.77], [2.42, 9.47, 52.5], [-2.61, 3.56, 52.47], [0.31, 9.73, 50.84], [-0.9, 12.15, 49.87], [-2.11, 2.48, 48.84], [-3.32, 4.9, 47.88], [-0.4, 11.06, 46.25], [1.02, 8.38, 46.22], [-2.16, 2.52, 42.94], [-3.17, 4.67, 42.92], [-0.24, 10.83, 41.28], [0.96, 8.41, 40.33], [-2.66, 3.58, 39.29], [2.59, 9.22, 38.35], [-0.96, 12.22, 36.62], [0.43, 9.51, 36.8]], "largest_force_eV_per_A": 0.032}, "run_times": ["structure search with the learned potential PET-MAD and D3 (264 atoms): 195 s on 16 vCPUs (Intel Xeon).", "r²SCAN+rVV10 potentials and edges of a bulk crystal in our DFT code, 2 runs (6 to 8 atoms): 6 s each on 16 vCPUs (AMD EPYC).", "HSE06 band edges of a bulk crystal in our DFT code, 2 runs (6 to 8 atoms): 9 to 15 s each on 16 vCPUs (AMD EPYC).", "r²SCAN+rVV10 relaxation of a slab in our DFT code, 3 runs (120 to 264 atoms): 166 to 1,529 s each on 16 vCPUs (Intel Xeon).", "r²SCAN+rVV10 single point of a slab in our DFT code (264 atoms): 595 s on 60 vCPUs (Intel Xeon).", "r²SCAN+rVV10 single point of a slab in our DFT code, 2 runs (120 to 144 atoms): 95 to 196 s each on 16 vCPUs (Intel Xeon)."]}